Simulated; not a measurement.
{"formula": "KBa2TcO6", "space_group": "P2_1/c", "property": "band gap", "method": {"name": "HSE06, without phonons or spin–orbit coupling, but for the values that name the coupling", "program": "dft", "known_error": "In our tests on 25 oxides of early transition metals to which it gave 2 to 4 eV, HSE06 missed the measured gap, mostly an edge of absorption, by 0.4 eV on average, and was usually too wide."}, "notes": ["HSE06's band edges were sought on its k-mesh, at points where the ground state's bands lie at or near their edges, and where its own levels pointed to a narrower gap. So a place that symmetry doesn't fix is usually taken from those bands, and is only rough.", "Coordinates of k are in the reciprocal axes of the conventional cell."], "values": {"band_gap_eV": 2.58, "gap_type": "indirect", "valence_top_at": "near k = (0.05, 0.46, 0.29)", "conduction_bottom_at": "Γ", "least_direct_gap_eV": 2.67, "least_direct_gap_at": "Γ", "band_gap_with_spin_orbit_eV": 2.57}, "structure": {"cell": {"a": 6.008, "b": 6.268, "c": 10.486, "beta": 124.96}, "sites": [["K", "2a", 0, 0, 0], ["Ba", "4e", 0.2361, 0.0505, 0.747], ["Tc", "2d", 0.5, 0, 0.5], ["O", "4e", 0.2078, 0.1652, 0.4636], ["O", "4e", 0.287, 0.748, 0.9467], ["O", "4e", 0.3757, 0.036, 0.2914]], "relaxed_in": "r²SCAN", "starting_structure": "a guess, made by putting other elements into another crystal's structure, and relaxing or resizing it with learned potentials"}, "ground_state": {"method": "r²SCAN", "program": "dft", "energy_above_hull_meV_per_atom": 4, "band_gap_eV": 1.68, "magnetic_order": "none"}, "notes_on_the_results": {"notes": ["The gap with spin–orbit coupling is HSE06's, less the 0.01 eV that the coupling takes from the gap in r²SCAN on this structure."]}, "run_times": {"this_property": ["HSE06 single point with band energies (20 atoms, 36 k-points, bands at 8 k-points): 28 s on 16 vCPUs (AMD EPYC).", "r²SCAN+SOC single point with band energies (20 atoms, 36 k-points, with a search for the band edges over many further k-points): 20 s on 16 vCPUs (AMD EPYC).", "Together these used 13 vCPU-minutes.", "Of these, the runs added for a study of the band edges with spin–orbit coupling (methods run: r²SCAN+SOC) used 5.3 vCPU-minutes.", "A calculation may also rest on runs that weren't added for it."]}}